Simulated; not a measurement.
{"material": "Fd-3m YIr₂(110) on Pnma GeS(001)", "family": "metals on semiconductors and insulators", "design": {"substrate": "GeS", "film": "YIr2", "fit": 1}, "method": "One abrupt interface between two stoichiometric slabs in vacuum, at 0 K, with the film strained to the substrate. Indices are on the axes of each space group's standard setting. Each crystal was relaxed beforehand in r²SCAN+rVV10 in VASP. The learned potential PET-MAD ranked its faces and endings, and with D3 chose the arrangement, and but for magnetic metals and some other magnets set the film's thinning and inner displacements and each slab's far face, which DFT holds as they are. r²SCAN+rVV10 in our DFT code (PAW, 480 eV, dipole correction) relaxed up to 6 Å on each side of the interface, and the same atoms of each slab alone, for up to three pairs of endings. The values are those of the pair with the highest work of separation less the cost of its two cuts, which is the potential's less what the bare slabs gain in DFT. Band edges are those of the unstrained bulk crystals in HSE06, plus any spin–orbit shift from r²SCAN in VASP, lined up by the atoms' potentials in each slab's middle, and followed to the interface along any field there.", "check_against_measurements": {"summary": "The barriers were compared with published measurements on 249 pairs, whatever face was measured and with a pair's two barriers related by its measured gap, and were 0.45 eV off for electrons and 0.53 for holes (root mean square), with the largest misses on wide gaps. Their differences between two substrates under one metal beat predicting none, though for electrons only narrowly without the gaps of over 5 eV, but those between two metals on one substrate didn't: they were 0.44 eV off against 0.38, though 70% of those measured at 0.2 eV or more had the right sign. The works were compared with those of 62 pairs, mostly from liquid drops on ceramics or glass and then raised by 28% (the median by which the solid metals' calculated surface energies exceed their liquids' measured surface tensions), and were 0.76 J/m² too high on average, most of all on nitrides, SiC and diamond, and their differences were worse than predicting none (1.04 against 0.54 J/m²). The dipole is unchecked. Where two metals' barriers were calculated to differ by 0.65 eV or more, the measured difference was typically a third of that, so a ranking of metals is the calculation's, and may not hold in real contacts. The 25 electron barriers that were calculated at 0.6 eV or less, with 1.5 eV or more for holes, were 0.5 eV too low on average. About a fifth of the library was added after this comparison: most of its magnets, ordered alloys and semimetals, every crystal of over 24 atoms, and those with Pr, Nd or a noble gas. Eleven electron barriers with those metals, seven of them Cr's, were then 0.77 eV off, or 0.43 without Cr on BN, which was 2.2 eV too low. Three more were stopped unfinished.", "properties": {"electron barrier": {"bar": "missed, with an error in a change of substrate of 0.63 eV, against a bar of 0.40 and 1.31 for predicting no change", "least_change_taken_as_resolved": "0.65 eV"}, "hole barrier": {"bar": "missed, with an error in a change of substrate of 0.80 eV, against a bar of 0.40 and 1.71 for predicting no change", "least_change_taken_as_resolved": "0.8 eV"}}, "failed": {"a barrier's change between two metals on one substrate": "an error of 0.44 eV, against a bar of 0.40 and 0.38 for predicting no change", "work of separation": "an error in a change of 1.04 J/m², against a bar of 0.45 and 0.54 for predicting no change"}}, "known_limit": "Against measurements of liquid metals on crystals with a gap, this method's works of separation did worse than predicting no change. They are those of ideal, clean faces, and can be many times the measured ones, above all on diamond, SiC and nitrides.", "warnings": ["Nothing tests how far the two crystals would react in time, or whether this interface could be grown. Other faces, endings or oxygen contents can give very different values."], "caution": "Some of these results are doubtful; see the notes after them.", "substrate": {"formula": "GeS", "space_group": "Pnma", "lattice_lengths_A": [10.519, 3.602, 4.409], "face": "(001)", "cells_in_the_ending": 1, "outer_planes_before_relaxing": "Ge, S₂ at 1.6 Å, Ge at 2.2 Å", "on_the_relaxed_bare_face": "each element's outermost atom lies at a depth of 0.0 Å for Ge and 1.2 Å for S", "hse06_gap_eV": 1.69, "r2scan_rvv10_gap_without_spin_orbit_coupling_eV": 1.3, "spin_orbit_coupling_included": true, "bare_ionisation_energy_eV": 5.13, "bare_electron_affinity_eV": 3.44}, "film": {"formula": "YIr2", "space_group": "Fd-3m", "lattice_lengths_A": [7.514, 7.514, 7.514], "face": "(110)", "cells_in_the_ending": 1, "outer_planes_before_relaxing": "Ir₂, Y₂Ir₂ at 1.3 Å, Ir₂ at 2.7 Å", "on_the_relaxed_bare_face": "each element's outermost atom lies at a depth of 0.0 Å for Ir and 1.0 Å for Y", "note": "The lattice lengths are the unstrained crystal's, and the bare levels the strained film's.", "bare_work_function_eV": 4.6}, "fit": "2 cells of YIr₂(110) on 2 of GeS(001), with [001] along [010], in 75.8 Å² and 140 atoms; the film is strained by −1.0% and −4.1% in the plane and +2.7% along its normal", "values": {"electron_barrier_eV": 0.97, "hole_barrier_eV": 0.72, "work_of_separation_J_per_m2": 2.5, "shortest_distance_across_A": 2.27, "interface_dipole_eV": 0.19}, "standard_errors": {}, "definitions": {"electron_barrier_eV": "The substrate's conduction edge less the Fermi level.", "hole_barrier_eV": "The Fermi level less the substrate's valence edge.", "work_of_separation_J_per_m2": "The energy to part the interface into two relaxed slabs, with the film still strained.", "shortest_distance_across_A": "The shortest distance between an atom of the substrate and one of the film.", "interface_dipole_eV": "How far joining raises the film's levels against the substrate's, from where a common vacuum level puts them."}, "search": ["the learned potential PET-MAD, with D3's dispersion, relaxed 30 placings of 3 pairs of endings, and has a work of separation of 2.65 J/m² for this one", "GeS ends, before relaxing and in one cell of its face, in Ge, S₂ at 1.6 Å, Ge at 2.2 Å", "YIr₂ ends, before relaxing and in one cell of its face, in Ir₂, Y₂Ir₂ at 1.3 Å, Ir₂ at 2.7 Å"], "other_endings": ["in the same DFT with YIr₂ ending in Y₂Ir₂, Ir₂ at 1.3 Å, Y₂Ir₂ at 2.7 Å, which ranks 0.74 J/m² behind: electron barrier 0.86 eV, hole barrier 0.83 eV, dipole −0.50 eV and work of separation 1.74 J/m², with a bare work function of 3.80 eV for YIr₂ and Ir–Ge nearest across (its joined cell's furthest atom, of Ge, moved 3.56 Å; less sure, for a rearranged joined cell and the start of a reaction or of mixing)", "in the same DFT with YIr₂ ending in Ir, Y₂Ir₂ at 1.3 Å, Ir₂ at 2.7 Å (the cut goes through a plane of Ir₂, and leaves it partly filled, with Ir), which ranks 0.83 J/m² behind: electron barrier 1.00 eV, hole barrier 0.69 eV, dipole −0.19 eV and work of separation 1.57 J/m², with a bare work function of 4.25 eV for YIr₂ and Ir–S nearest across (its joined cell's furthest atom, of S, moved 2.23 Å; less sure, for a rearranged joined cell)"], "bonding": "shortest distance across 2.27 Å (Ir–S, the film's atom first); contacts within 1.17 times their covalent radii and 0.7 Å of both atoms' shortest: Ir–S 9.2 per nm² at 2.27–2.66 Å, Ir–Ge 9.2 per nm² at 2.42–2.76 Å, Y–S 2.6 per nm² at 2.72–2.98 Å, Y–Ge 4.0 per nm² at 3.05–3.58 Å", "structure": {"cell_A": [[7.204, 0.0, 0.0], [0.0, 10.519, 0.0], [0.0, 0.0, 48.0]], "symbols": "Ge S S Ge Ge S S Ge Ge S S Ge Ge S S Ge Ge S S Ge Ge S S Ge Ge S S Ge Ge S S Ge Ge S S Ge Ge S S Ge Ge S S Ge Ge S S Ge Ge S S Ge Ge S S Ge Ge S S Ge Ge S S Ge Ge S S Ge Ge S S Ge Ge S S Ge Ge S S Ge Y Y Ir Ir Ir Ir Y Y Ir Ir Ir Ir Y Y Ir Ir Ir Ir Y Y Ir Ir Ir Ir Y Y Ir Ir Ir Ir Y Y Ir Ir Ir Ir Y Y Ir Ir Ir Ir Y Y Ir Ir Ir Ir Y Y Ir Ir Ir Ir Y Y Ir Ir Ir Ir", "substrate_atoms": 80, "positions_from_the_learned_potential_A": [[2.71, 0.47, 6.54], [0.91, 1.48, 7.81], [2.7, 8.92, 7.82], [0.9, 3.92, 8.3], [0.9, 9.25, 9.42], [2.7, 3.63, 9.87], [0.9, 6.89, 10.0], [2.71, 1.26, 10.6], [2.7, 6.58, 11.59], [0.91, 1.61, 12.19], [2.7, 8.92, 12.3], [0.9, 3.96, 12.85], [0.9, 9.22, 13.89], [2.7, 3.66, 14.44], [0.9, 6.85, 14.5], [2.7, 1.3, 15.05], [2.7, 6.56, 16.1], [0.9, 1.59, 16.65], [2.7, 8.92, 16.71], [0.9, 3.96, 17.26], [0.9, 9.22, 18.3], [2.7, 3.66, 18.85], [0.9, 6.85, 18.91], [2.7, 1.3, 19.46], [2.7, 6.56, 20.51], [0.9, 1.59, 21.06], [2.7, 8.92, 21.12], [0.9, 3.96, 21.67], [0.9, 9.22, 22.71], [2.7, 3.65, 23.28], [0.86, 6.92, 23.4], [2.7, 1.27, 23.77], [2.66, 6.52, 25.03], [0.93, 1.49, 25.38], [2.71, 8.88, 25.8], [1.08, 3.79, 25.97], [1.07, 9.18, 27.51], [2.43, 0.8, 28.18], [0.89, 6.07, 27.83], [2.72, 3.79, 27.93], [6.31, 0.47, 6.54], [4.51, 1.48, 7.81], [6.31, 8.92, 7.82], [4.5, 3.92, 8.3], [4.5, 9.25, 9.42], [6.3, 3.63, 9.87], [4.5, 6.89, 10.0], [6.31, 1.26, 10.6], [6.31, 6.58, 11.59], [4.51, 1.61, 12.19], [6.3, 8.92, 12.3], [4.5, 3.96, 12.85], [4.5, 9.22, 13.89], [6.3, 3.66, 14.44], [4.5, 6.85, 14.5], [6.3, 1.3, 15.05], [6.3, 6.56, 16.1], [4.5, 1.59, 16.65], [6.3, 8.92, 16.71], [4.5, 3.96, 17.26], [4.5, 9.22, 18.3], [6.3, 3.66, 18.85], [4.5, 6.85, 18.91], [6.3, 1.3, 19.46], [6.3, 6.56, 20.51], [4.5, 1.59, 21.06], [6.3, 8.92, 21.12], [4.5, 3.96, 21.67], [4.5, 9.22, 22.71], [6.29, 3.66, 23.26], [4.5, 6.91, 23.49], [6.37, 1.27, 23.74], [6.33, 6.57, 25.1], [4.57, 1.32, 25.28], [6.39, 8.92, 25.9], [4.94, 2.8, 27.07], [4.54, 8.82, 27.37], [6.15, 1.09, 28.27], [4.18, 6.57, 27.53], [6.65, 4.3, 28.29], [3.63, 2.41, 41.46], [1.54, 5.04, 41.46], [6.19, 6.35, 41.33], [6.19, 3.72, 41.33], [4.33, 5.04, 40.24], [0.85, 2.41, 40.24], [7.09, 5.04, 38.75], [5.28, 2.41, 38.75], [2.59, 3.72, 38.8], [2.58, 6.35, 38.8], [0.78, 2.41, 37.46], [4.39, 5.04, 37.46], [3.49, 2.41, 36.08], [1.68, 5.04, 36.08], [6.19, 6.35, 36.08], [6.19, 3.72, 36.08], [4.39, 5.04, 34.72], [0.78, 2.41, 34.72], [7.1, 5.05, 33.36], [5.28, 2.41, 33.37], [2.57, 3.71, 33.33], [2.59, 6.35, 33.33], [0.77, 2.37, 32.03], [4.34, 4.97, 31.97], [3.6, 2.42, 30.54], [1.63, 5.06, 30.51], [6.16, 6.39, 30.86], [6.27, 3.76, 30.68], [4.43, 5.07, 29.29], [1.0, 2.45, 29.18], [3.63, 7.67, 41.46], [1.54, 10.3, 41.46], [6.19, 1.09, 41.33], [6.19, 8.98, 41.33], [4.33, 10.3, 40.24], [0.85, 7.67, 40.24], [7.09, 10.3, 38.75], [5.28, 7.67, 38.75], [2.59, 8.98, 38.8], [2.58, 1.09, 38.8], [0.78, 7.67, 37.46], [4.39, 10.3, 37.46], [3.49, 7.67, 36.08], [1.68, 10.3, 36.08], [6.19, 1.09, 36.08], [6.19, 8.98, 36.08], [4.39, 10.3, 34.72], [0.78, 7.67, 34.72], [7.08, 10.28, 33.35], [5.23, 7.67, 33.3], [2.61, 8.99, 33.32], [2.58, 1.1, 33.37], [0.85, 7.7, 32.01], [4.37, 10.36, 32.0], [3.55, 7.67, 30.25], [1.59, 10.28, 30.58], [6.19, 1.12, 30.57], [6.13, 8.97, 30.7], [4.32, 10.27, 29.27], [0.72, 7.7, 29.38]], "relaxed_positions_A": [[2.71, 0.47, 6.54], [0.91, 1.48, 7.81], [2.7, 8.92, 7.82], [0.9, 3.92, 8.3], [0.9, 9.25, 9.42], [2.7, 3.63, 9.87], [0.9, 6.89, 10.0], [2.71, 1.26, 10.6], [2.7, 6.58, 11.59], [0.91, 1.61, 12.19], [2.7, 8.92, 12.3], [0.9, 3.96, 12.85], [0.9, 9.22, 13.89], [2.7, 3.66, 14.44], [0.9, 6.85, 14.5], [2.7, 1.3, 15.05], [2.7, 6.56, 16.1], [0.9, 1.59, 16.65], [2.7, 8.92, 16.71], [0.9, 3.96, 17.26], [0.9, 9.22, 18.3], [2.7, 3.66, 18.85], [0.9, 6.85, 18.91], [2.7, 1.3, 19.46], [2.7, 6.56, 20.51], [0.9, 1.59, 21.06], [2.7, 8.92, 21.12], [0.9, 3.96, 21.67], [0.9, 9.22, 22.71], [2.71, 3.65, 23.27], [0.83, 6.93, 23.42], [2.72, 1.28, 23.78], [2.63, 6.5, 25.05], [0.97, 1.55, 25.36], [2.69, 8.89, 25.77], [1.25, 3.89, 25.93], [1.07, 9.17, 27.5], [2.42, 0.75, 28.19], [0.79, 6.08, 27.75], [2.76, 3.73, 27.91], [6.31, 0.47, 6.54], [4.51, 1.48, 7.81], [6.31, 8.92, 7.82], [4.5, 3.92, 8.3], [4.5, 9.25, 9.42], [6.3, 3.63, 9.87], [4.5, 6.89, 10.0], [6.31, 1.26, 10.6], [6.31, 6.58, 11.59], [4.51, 1.61, 12.19], [6.3, 8.92, 12.3], [4.5, 3.96, 12.85], [4.5, 9.22, 13.89], [6.3, 3.66, 14.44], [4.5, 6.85, 14.5], [6.3, 1.3, 15.05], [6.3, 6.56, 16.1], [4.5, 1.59, 16.65], [6.3, 8.92, 16.71], [4.5, 3.96, 17.26], [4.5, 9.22, 18.3], [6.3, 3.66, 18.85], [4.5, 6.85, 18.91], [6.3, 1.3, 19.46], [6.3, 6.56, 20.51], [4.5, 1.59, 21.06], [6.3, 8.92, 21.12], [4.5, 3.96, 21.67], [4.5, 9.22, 22.71], [6.31, 3.68, 23.25], [4.47, 6.9, 23.47], [6.42, 1.31, 23.73], [6.28, 6.54, 25.09], [4.62, 1.42, 25.29], [6.35, 8.89, 25.9], [4.88, 2.66, 27.23], [4.5, 8.76, 27.35], [6.17, 0.97, 28.28], [4.06, 6.53, 27.52], [6.7, 4.18, 28.12], [3.61, 2.4, 41.44], [1.53, 5.03, 41.44], [6.17, 6.34, 41.31], [6.18, 3.71, 41.31], [4.31, 5.03, 40.21], [0.83, 2.4, 40.22], [7.08, 5.03, 38.73], [5.27, 2.4, 38.72], [2.57, 3.71, 38.78], [2.57, 6.34, 38.78], [0.77, 2.4, 37.44], [4.37, 5.03, 37.44], [3.48, 2.4, 36.06], [1.67, 5.03, 36.06], [6.17, 6.34, 36.06], [6.17, 3.72, 36.06], [4.37, 5.03, 34.69], [0.77, 2.4, 34.7], [7.09, 5.03, 33.29], [5.28, 2.4, 33.34], [2.53, 3.72, 33.31], [2.58, 6.33, 33.33], [0.74, 2.37, 31.99], [4.39, 4.94, 32.02], [3.57, 2.41, 30.56], [1.62, 5.05, 30.42], [6.13, 6.38, 30.81], [6.23, 3.76, 30.53], [4.38, 5.1, 29.3], [1.0, 2.42, 29.17], [3.61, 7.66, 41.44], [1.53, 10.29, 41.44], [6.17, 1.08, 41.31], [6.18, 8.97, 41.31], [4.31, 10.29, 40.21], [0.83, 7.66, 40.22], [7.08, 10.29, 38.73], [5.27, 7.66, 38.72], [2.57, 8.97, 38.78], [2.57, 1.08, 38.78], [0.77, 7.66, 37.44], [4.37, 10.29, 37.44], [3.48, 7.66, 36.06], [1.67, 10.29, 36.06], [6.17, 1.08, 36.06], [6.17, 8.98, 36.06], [4.37, 10.29, 34.69], [0.77, 7.66, 34.7], [7.06, 10.27, 33.32], [5.22, 7.66, 33.26], [2.59, 8.98, 33.29], [2.54, 1.08, 33.36], [0.83, 7.67, 32.0], [4.37, 10.38, 32.01], [3.51, 7.66, 30.23], [1.6, 10.26, 30.57], [6.19, 1.11, 30.54], [6.12, 8.96, 30.69], [4.29, 10.21, 29.28], [0.68, 7.68, 29.36]], "largest_force_eV_per_A": 0.059}, "notes_on_the_results": {"warnings": ["The joined cell has rearranged, moving an atom of Ge in GeS by 3.2 Å, and another search could end elsewhere.", "The crystals have begun to react or mix, and the values include that. These atoms have lost at least half of their shortest bonds to their own crystal, and are bonded to the other: 1 S of GeS (from Ge to Ir) and 1 Ge of GeS (from S to Ir)."]}, "run_times": ["structure search with the learned potential PET-MAD and D3 (140 atoms): 326 s on 16 vCPUs (Intel Xeon).", "r²SCAN+rVV10 potentials and edges of a bulk crystal in our DFT code (8 atoms): 6 s on 16 vCPUs (Intel Xeon).", "HSE06 band edges of a bulk crystal in our DFT code (8 atoms): 6 s on 16 vCPUs (AMD EPYC).", "r²SCAN+rVV10 relaxation of a slab in our DFT code, 7 runs (60 to 140 atoms): 54 to 604 s each on 16 vCPUs (Intel Xeon).", "r²SCAN+rVV10 single point of a slab in our DFT code, 3 runs (140 atoms): 258 to 345 s each on 60 vCPUs (Intel Xeon).", "r²SCAN+rVV10 single point of a slab in our DFT code, 4 runs (60 to 80 atoms): 103 to 241 s each on 16 vCPUs (Intel Xeon)."]}